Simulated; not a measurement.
{"formula": "La3Ni4Al7", "space_group": "C2/m", "property": "Bader charges", "method": {"name": "r²SCAN, with Bader's analysis of the density", "program": "our DFT code", "known_error": "In our tests on over 100 crystals, our DFT code's and VASP's mean charges of an element differed by 0.01 e in the median, and by about 0.3 e at most, in perchlorates, where our DFT code's match a calculation with all the electrons."}, "notes": ["Sites are numbered by element in the order of the structure's list, and are given only where an element's atoms differ by 0.05 e or more.", "A Bader charge is not an oxidation state: in a salt it's usually smaller, and in an alloy it also counts how the atoms share the space.", "Our own script averages the atoms' charges, and gives any maximum of the density on a bond between two like atoms of a non-metal or metalloid to those atoms.", "Electrons between the atoms, as in an electride, count as an atom's unless the density has a maximum there."], "values": {"mean_charges_e": {"La": 1.3, "Ni": -2.02, "Al": 0.6}, "charges_of_unlike_sites_e": {"La1": 1.44, "La2": 1.23, "Ni1": -1.98, "Ni2": -2.06, "Al1": -0.06, "Al2": 0.7, "Al3": 0.71, "Al4": 0.72}, "mean_basin_volumes_Å3": {"La": 21.4, "Ni": 23.1, "Al": 14.2}}, "structure": {"cell": {"a": 15.413, "b": 4.197, "c": 9.608, "beta": 124.59}, "sites": [["La", "2a", 0, 0, 0], ["La", "4i", 0.3043, 0, 0.3016], ["Ni", "4i", 0.1136, 0, 0.8374], ["Ni", "4i", 0.3373, 0, 0.7095], ["Al", "2c", 0, 0, 0.5], ["Al", "4i", 0.1527, 0, 0.4205], ["Al", "4i", 0.3177, 0, 0.9855], ["Al", "4i", 0.4944, 0, 0.7098]], "relaxed_in": "r²SCAN", "starting_structure": "a guess, made by putting other elements into a known structure and scaling its cell"}, "ground_state": {"method": "r²SCAN", "program": "our DFT code", "energy_above_hull_meV_per_atom": 117, "magnetic_order": "none"}, "run_times": {"this_property": ["Our DFT code, r²SCAN single point with Bader charges (14 atoms, 375 k-points): 19 s on 16 vCPUs (AMD EPYC)."]}}